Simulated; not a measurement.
{"formula": "NaCu2AcF8", "space_group": "I422", "property": "refractive index and optical absorption", "method": {"name": "r²SCAN by independent particles, moved to HSE06's gap, without excitons, local fields, phonons or spin–orbit coupling", "program": "dft", "known_error": "We have no test on magnets, and in our tests on 54 other crystals with direct gaps over 1.2 eV, it missed the refractive index measured below the gap by 3% on average."}, "notes": ["The onsets share the error of HSE06's gap. In our tests on 44 magnetic insulators of 3d metals, HSE06 missed the measured gap, mostly an edge of absorption, by 0.7 eV on average, and was usually too wide.", "The remaining notes are on the crystal's structure and ground state.", "r²SCAN can choose the wrong magnetic order, or give one to a crystal that really has none."], "caution": "Some of these results are doubtful; see the notes after them.", "values": {"refractive_index_at_long_wavelengths": 1.49, "electronic_permittivity": 2.21, "refractive_index_at_589_nm": 1.5, "refractive_index_at_589_nm_by_polarisation": {"across c": 1.49, "along c": 1.51}, "birefringence_at_long_wavelengths": 0.023, "birefringence_at_589_nm": 0.024, "abbe_number": 83, "onset_of_direct_absorption_at_1_per_μm_eV": 5.66, "onset_above_band_gap_eV": 0.15, "onset_of_direct_absorption_at_10_per_μm_eV": 5.7, "direct_absorption_at_589_nm_per_μm": 0, "efficiency_of_an_ideal_solar_cell_0.5_μm_thick_by_direct_absorption_percent": 0.0}, "structure": {"cell": {"a": 5.593, "c": 10.676}, "sites": [["Na", "2a", 0, 0, 0], ["Cu", "4d", 0, 0.5, 0.25], ["Ac", "2b", 0, 0, 0.5], ["F", "16k", 0.1675, 0.325, 0.8733]], "relaxed_in": "r²SCAN", "starting_structure": "a guess, made by putting other elements into another crystal's structure, and relaxing or resizing it with learned potentials"}, "ground_state": {"method": "r²SCAN", "program": "dft", "energy_above_hull_meV_per_atom": 32, "magnetic_order": "antiferromagnetic"}, "notes_on_the_results": {"notes": ["Every transition is moved up by 3.05 eV, which makes the least direct gap 5.58 eV, as in HSE06. The band gap in HSE06 is 5.50 eV, and without phonons nothing is absorbed between the two.", "The transition across r²SCAN's least direct gap is forbidden or nearly so: its Kane energy 2|p|²/m is under 0.01 eV. No transition at that point up to 3.0 eV higher has a mean Kane energy of 1 eV.", "Some polarisation reaches 1 per μm at 5.58 eV, and at 5.66 eV all of them do, a spread of 0.08 eV. By axis, it is first reached at 5.66 eV across c and 5.58 eV along c. In between, the strongest absorption falls back to 1.2 per μm, at 5.64 eV.", "Up to 13 eV, the mean ε₂, smoothed by 0.1 eV, has peaks of 0.22 at 5.7 eV, 0.82 at 7.8 eV, 0.99 at 8.5 eV and 1.4 at 9.2 eV.", "The shift exceeds the gap that it corrects, so the strength of the absorption near the edge is uncertain. Where that absorption is strong, the index is uncertain too, even at long wavelengths. In a magnet one shift for all transitions is crude, and those within an ion's own shell, which colour many such crystals, are missing.", "The remaining notes are on the crystal's structure and ground state.", "Without a U, the gap in r²SCAN of a compound with moments on an open d shell can be several times too narrow."]}, "run_times": {"this_property": ["HSE06 single point with band energies (24 atoms, 18 k-points, bands at 1 k-point, spin-polarised): 63 s on 32 vCPUs (Intel Xeon).", "r²SCAN single point with independent-particle optics, 2 runs (24 atoms, 128 k-points, spin-polarised): 56 s (1 k-point for the optics, 62 empty bands) and 19 min (96 empty bands, k·p interpolation between the k-points) on 16 vCPUs (Intel Xeon).", "Together these used 5.8 vCPU-hours."]}}